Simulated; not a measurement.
{"formula": "YRuSn3", "space_group": "I4mm", "property": "Bader charges", "method": {"name": "r²SCAN, with Bader's analysis of the density", "program": "our DFT code", "known_error": "In our tests on over 100 crystals, our DFT code's and VASP's mean charges of an element differed by 0.01 e in the median, and by about 0.3 e at most, in perchlorates, where our DFT code's match a calculation with all the electrons."}, "notes": ["Sites are numbered by element in the order of the structure's list, and are given only where an element's atoms differ by 0.05 e or more.", "A Bader charge is not an oxidation state: in a salt it's usually smaller, and in an alloy it also counts how the atoms share the space.", "Our own script averages the atoms' charges, and gives any maximum of the density on a bond between two like atoms of a non-metal or metalloid to those atoms.", "Electrons between the atoms, as in an electride, count as an atom's unless the density has a maximum there.", "The values leave out spin–orbit coupling."], "structure": {"cell": {"a": 4.692, "c": 11.026}, "sites": [["Y", "2a", 0, 0, 0], ["Ru", "2a", 0, 0, 0.3308], ["Sn", "2a", 0, 0, 0.5562], ["Sn", "4b", 0, 0.5, 0.2371]], "relaxed_in": "r²SCAN", "starting_structure": "a guess, made by putting other elements into a known structure and scaling its cell"}, "values": {"mean_charges_e": {"Y": 1.69, "Ru": -1.07, "Sn": -0.21}, "charges_of_unlike_sites_e": {"Sn1": -0.59, "Sn2": -0.01}, "mean_basin_volumes_Å3": {"Y": 19.0, "Ru": 23.6, "Sn": 26.3}}, "ground_state": {"method": "r²SCAN", "program": "our DFT code", "energy_above_hull_meV_per_atom": 172, "magnetic_order": "none"}, "notes_on_the_results": {"notes": ["The remaining notes are on the crystal's structure and ground state.", "Another structure of this formula, one built by analogy with a form of SmRuSn₃, in space group Pm-3n, lies 135 meV per atom below the crystal."]}, "run_times": {"this_property": ["Our DFT code, r²SCAN single point with Bader charges (5 atoms, 864 k-points): 28 s on 4 vCPUs (Intel Xeon)."]}}